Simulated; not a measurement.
{"property": "segregation of a dopant, solute or vacancy to a planar fault", "host": "SiC", "host_structure": "zinc-blende", "fault": "antiphase boundary on (1 1 0)", "guest": "O on a site of C, neutral", "series": ["Guests on sites of C at the antiphase boundary on (1 1 0) in zinc-blende SiC"], "definition": "A segregation energy is that of the cell with the guest at a site, less that with it at the reference, 8.5 Å from the fault's middle. A negative one means that the fault binds the guest. The two elements change places across the boundary, so that as built like atoms bond, as many of each. As the clean fault relaxed, its two sides moved 0.4 Å sideways from the ideal structure's. The record is for this charge alone, which needn't be the stable one.", "method": "r²SCAN, with plane waves and PAW, in a fixed periodic cell of 352 sites, in which the faults lie 17 Å apart and the guest 10.7 Å from its images. The learned potential PET-MAD, which knows no charge, relaxed 24 starts, with the guest or its neighbours pushed off each site. r²SCAN relaxed every atom, from each ideal site and from a form off it, and from six pushes of the guest or a neighbour, shaken and without symmetry. The plane waves faded out smoothly about a cutoff of 540 eV, with Gaussian smearing of 0.01 eV, and energies are taken to zero width. The k-mesh was 2×2×1, shifted off Γ. The DFT code's search for lower electronic states ran on each final structure, and included magnetic ones. HSE06 and PBEsol repeated the main sites as single points on r²SCAN's structures, at 510 and 510 eV. The structures were scaled by 1.000 for PBEsol, which brings the pure host to that functional's own volume. There is no spin–orbit coupling, and no vibration or temperature. Neighbours are listed out to 2.30 Å, or to 1.22 times the nearest one's distance if that is more.", "known_errors": "No segregation energy has been checked against a measurement. Wider or longer cells moved ten guests' energies by 0.003 eV (3%) on average, and at most by 0.019. A search with about three times the starts, and harder shakes, changed one of 32 cases drawn at random by over 0.01 eV: an interstitial H, by 0.08. None of those guests had a lone pair.", "doubts": ["Some of these results are doubtful; see the notes after them."], "segregation_energy_on_the_site_nearest_the_fault's_middle_eV": {"r2SCAN": -1.844, "HSE06": -1.823, "PBEsol": -1.123}, "agreement": "The methods agree on the sign. They span 0.721, or 45% of their mean size.", "sites": [{"height_ang": -0.74, "segregation_energy_eV": {"r2SCAN": -1.844, "HSE06": -1.823, "PBEsol": -1.123}, "r2SCAN": {"without_the_guest": {"neighbours_ang": "1 C at 1.638, 2 Si at 1.894, 1 Si at 1.925"}, "neighbours_ang": "1 Si at 1.737, 2 Si at 1.809", "move_off_the_site_ang": 0.65, "gap_on_a_mesh_that_misses_the_band_edges_eV": 1.11}}, {"height_ang": -2.4, "segregation_energy_eV": {"r2SCAN": 0.084, "HSE06": 0.088, "PBEsol": 0.134}, "r2SCAN": {"without_the_guest": {"neighbours_ang": "2 Si at 1.868, 2 Si at 1.884"}, "neighbours_ang": "1 Si at 1.816, 1 Si at 1.830, 1 Si at 1.887", "move_off_the_site_ang": 0.32, "gap_on_a_mesh_that_misses_the_band_edges_eV": 0.16}}, {"height_ang": -3.88, "segregation_energy_eV": {"r2SCAN": -0.079}, "r2SCAN": {"without_the_guest": {"neighbours_ang": "2 Si at 1.886, 2 Si at 1.899"}, "neighbours_ang": "1 Si at 1.865, 2 Si at 1.877", "move_off_the_site_ang": 0.3, "gap_on_a_mesh_that_misses_the_band_edges_eV": 0.25}}, {"height_ang": -5.44, "segregation_energy_eV": {"r2SCAN": 0.003}, "r2SCAN": {"without_the_guest": {"neighbours_ang": "2 Si at 1.881, 2 Si at 1.886"}, "neighbours_ang": "1 Si at 1.866, 1 Si at 1.873, 1 Si at 1.886", "move_off_the_site_ang": 0.27, "gap_on_a_mesh_that_misses_the_band_edges_eV": 0.26}}, {"height_ang": -6.97, "segregation_energy_eV": {"r2SCAN": -0.001}, "r2SCAN": {"without_the_guest": {"neighbours_ang": "4 Si at 1.889"}, "neighbours_ang": "1 Si at 1.881, 2 Si at 1.891", "move_off_the_site_ang": 0.28, "gap_on_a_mesh_that_misses_the_band_edges_eV": 0.23}}, {"height_ang": 8.52, "role": "the reference", "stands_at_eV": 0.0, "r2SCAN": {"without_the_guest": {"neighbours_ang": "4 Si at 1.885"}, "neighbours_ang": "2 Si at 1.884, 1 Si at 1.892", "move_off_the_site_ang": 0.26, "gap_on_a_mesh_that_misses_the_band_edges_eV": 0.26}}], "relaxation_volume_at_the_reference_from_the_cell's_pressure_r2SCAN_ang3": 0.1, "clean_fault_r2SCAN": {"energy_mJ_per_m2": 2265, "expansion_along_the_normal_ang": 0.091, "volume_for_each_site_ang3": 10.39}, "perfect_crystal_r2SCAN": {"space_group": "F-43m (216)", "unstrained_cell_to_which_the_indices_refer": {"a_ang": 4.356, "b_ang": 4.356, "c_ang": 4.356, "alpha": 90.0, "beta": 90.0, "gamma": 90.0}, "bulk_modulus_at_fixed_shape_and_sites_GPa": 227, "unstrained_gap_eV": 1.72}, "structures_r2SCAN": {"about": "The atoms are those nearest the guest, in Å from it, with z along the fault's normal.", "cell_ang": [[6.161, -8.713, 0.0], [6.161, 8.713, 0.0], [0.0, 0.0, 34.066]], "at_a_height_of_-0.74_ang": ["O 0.000 0.000 0.000", "Si 0.000 1.283 -1.170", "Si 1.506 -0.894 0.456", "Si -1.506 -0.894 0.456", "C 0.000 0.908 2.387", "C 0.000 0.176 -2.643", "C 1.548 -1.995 -1.049", "C -1.548 -1.995 -1.049", "C 1.522 2.339 -1.042", "C -1.522 2.339 -1.042", "C -3.030 0.200 0.626", "C 3.030 0.200 0.626", "Si 1.548 -0.912 -2.585", "Si -1.548 -0.912 -2.585", "Si 0.000 -3.080 -0.967", "Si 1.491 1.933 2.286", "Si -1.491 1.933 2.286", "Si 3.079 1.282 -0.970", "Si -3.078 1.282 -0.970"], "at_the_reference": ["O 0.000 0.000 0.000", "Si -0.179 -0.996 -1.589", "Si -0.179 -0.996 1.589", "Si 1.414 1.258 0.000", "Si -2.081 1.479 0.000", "C 2.880 0.137 0.000", "C 1.345 -2.034 -1.542", "C 1.345 -2.034 1.542", "C -0.205 0.154 -3.038", "C -0.205 0.154 3.037", "C -1.733 -2.007 -1.525", "C -1.733 -2.007 1.525", "C 1.318 2.306 -1.530", "C 1.318 2.306 1.530", "C -3.320 0.131 0.000", "C -1.748 2.353 -1.577", "C -1.748 2.353 1.576", "Si 1.342 -3.122 0.000", "Si 2.889 -0.948 -1.540", "Si 2.889 -0.948 1.540"]}, "notes_on_the_results": {"doubts": ["In HSE06 the DFT code warned of gap_may_close. That is a numerical caution on a cell with little or no gap, and not a finding."]}, "run_times": ["r²SCAN relaxation of the perfect crystal, in the DFT code (2 atoms): 8 s on 8 vCPUs (AMD EPYC).", "a search of a boundary's structures on the learned potential PET-MAD (44 atoms): 53 s on 16 vCPUs (Intel Xeon).", "r²SCAN relaxation of a fault, with single points of it and of the perfect crystal, in the DFT code (44 atoms): 201 s on 16 vCPUs (AMD EPYC).", "a search of a guest's sites and forms on the learned potential PET-MAD (352 atoms): 164 s on 16 vCPUs (Intel Xeon).", "r²SCAN runs of the wide cell without a guest, in the DFT code, 2 runs (352 atoms): 45 to 88 s each on 16 vCPUs (AMD EPYC, AMD EPYC 9755).", "r²SCAN relaxation and single point of a guest at one site, in the DFT code, 48 runs (352 atoms): 473 to 2,212 s each on 16 vCPUs (AMD EPYC, AMD EPYC 9R45, Intel Xeon).", "HSE06 single points on r²SCAN's structures, in the DFT code (352 atoms): 88 s on one H100.", "PBEsol search for the perfect crystal's volume, in the DFT code (2 atoms): 3 s on 8 vCPUs (AMD EPYC).", "PBEsol single points on r²SCAN's structures, in the DFT code, 3 runs (352 atoms): 365 to 462 s each on 16 vCPUs (Intel Xeon 6975P-C)."]}